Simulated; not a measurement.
{"series": "Selective deposition: each precursor on a layer of hexyne [3-hexyne] on amorphous WO₃ with 4.1 OH per nm² (a model of tungsten's native oxide)", "what_changes": "the precursor", "about": "These values are gathered from the members' own records, and the series may have further members that aren't given here. A pair of members is compared in the methods that have both. The methods disagree on it if two put it in opposite orders, each by more than any stated margin, and it's otherwise too close to tell if one is within that margin. Signs are counted likewise. A percentage is null where the mean size is within the margin. Agreement between methods doesn't show that they're right.", "quantities": [{"quantity": "the whole precursor's adsorption energy on the full layer, in eV", "methods_and_checks": ["Plane-wave PAW DFT on slabs in the DFT code. Learned potentials proposed the structures, r²SCAN+rVV10 converged them, and any other method is a single point on those. Energies have no zero-point terms. Each member has the fastest of its searched reactions, by transition-state theory at 250 °C and 10 Pa, so the sort can change along the series. A product can fall back until its by-product leaves, or until a further step uses it up, which is assumed to take a second. An H atom that splits off an arriving molecule on a metal is assumed not to return. The layer is one packing in a small periodic cell, on an ideal slab, and a missing molecule repeats in every cell. A real layer has a range of gaps, and boundaries and dirt, and can spread aside to make room. A co-reactant can also change it, as by hydrolysing a silane's remaining ligands. So these numbers don't say whether a real film grows. No barrier in a layer has been checked against a measurement. Forty cases on layers were searched again, from another seed and with twice the effort. In r²SCAN+rVV10, 76 bound states moved by 0.06 eV on average (5% of the binding), and three were lower by 0.2 to 0.9 eV. 126 reactions' tops moved by 0.15 eV (13% of their mean distance from the gas's level): 12 were lower by 0.2 to 1.3 eV, and 14 higher by 0.2 to 1.0. So the fastest rate at 250 °C moved over a hundredfold on 17 of 75 faces. Both searches share their potentials and their rules for sites, and can miss the same path. These are calculated steps on ideal slabs, and no forecast of whether or where a film grows, even where the methods agree. A rule that we built on such steps called 22 of 50 published cases of selective deposition rightly (44%), where always saying “no selectivity” gets 25."], "members": [{"member": "HfCl₄ [hafnium tetrachloride]", "r²SCAN+rVV10": -0.61, "rev-vdW-DF2": -0.34, "optB88-vdW": -0.63, "HSE06-D3(BJ)": -0.57}, {"member": "MoCl₅ [molybdenum pentachloride]", "r²SCAN+rVV10": -0.77, "rev-vdW-DF2": -0.67, "optB88-vdW": -0.96, "HSE06-D3(BJ)": -0.86}, {"member": "MoO₂Cl₂ [dichlorodioxomolybdenum]", "r²SCAN+rVV10": -0.51, "rev-vdW-DF2": -0.44, "optB88-vdW": -0.66, "HSE06-D3(BJ)": -0.65}, {"member": "Ru(EtCp)₂ [bis(ethylcyclopentadienyl)ruthenium]", "r²SCAN+rVV10": -0.82, "rev-vdW-DF2": -0.72, "optB88-vdW": -1.08, "HSE06-D3(BJ)": -0.82}, {"member": "Ru(tmm)(CO)₃ [tricarbonyl(trimethylenemethane)ruthenium]", "r²SCAN+rVV10": -0.69, "rev-vdW-DF2": -0.58, "optB88-vdW": -0.88, "HSE06-D3(BJ)": -0.69}]}, {"quantity": "the energy of the fastest reaction's top on the full layer, from the reactants, in eV", "methods_and_checks": ["Plane-wave PAW DFT on slabs in the DFT code. Learned potentials proposed the structures, r²SCAN+rVV10 converged them, and any other method is a single point on those. Energies have no zero-point terms. Each member has the fastest of its searched reactions, by transition-state theory at 250 °C and 10 Pa, so the sort can change along the series. A product can fall back until its by-product leaves, or until a further step uses it up, which is assumed to take a second. An H atom that splits off an arriving molecule on a metal is assumed not to return. The layer is one packing in a small periodic cell, on an ideal slab, and a missing molecule repeats in every cell. A real layer has a range of gaps, and boundaries and dirt, and can spread aside to make room. A co-reactant can also change it, as by hydrolysing a silane's remaining ligands. So these numbers don't say whether a real film grows. No barrier in a layer has been checked against a measurement. Forty cases on layers were searched again, from another seed and with twice the effort. In r²SCAN+rVV10, 76 bound states moved by 0.06 eV on average (5% of the binding), and three were lower by 0.2 to 0.9 eV. 126 reactions' tops moved by 0.15 eV (13% of their mean distance from the gas's level): 12 were lower by 0.2 to 1.3 eV, and 14 higher by 0.2 to 1.0. So the fastest rate at 250 °C moved over a hundredfold on 17 of 75 faces. Both searches share their potentials and their rules for sites, and can miss the same path. These are calculated steps on ideal slabs, and no forecast of whether or where a film grows, even where the methods agree. A rule that we built on such steps called 22 of 50 published cases of selective deposition rightly (44%), where always saying “no selectivity” gets 25."], "members": [{"member": "HfCl₄ [hafnium tetrachloride]", "note": "O–H* + HfCl₄ → O–HfCl₃* + HCl. Its top is a constrained structure, and no saddle. Its products apart lie higher still.", "r²SCAN+rVV10": 0.51, "rev-vdW-DF2": 0.76, "optB88-vdW": 0.47, "HSE06-D3(BJ)": 0.65}, {"member": "MoCl₅ [molybdenum pentachloride]", "note": "MoCl₅ → MoCl₄* + Cl*. Its top is a constrained structure, and no saddle. Somewhere on its path other bonds changed too, or an inhibitor was pushed up.", "r²SCAN+rVV10": -0.33, "rev-vdW-DF2": -0.08, "optB88-vdW": -0.41, "HSE06-D3(BJ)": -0.16}, {"member": "MoO₂Cl₂ [dichlorodioxomolybdenum]", "note": "O–H* + MoO₂Cl₂ → O–MoO₂Cl* + HCl. Its top is a constrained structure, and no saddle.", "r²SCAN+rVV10": 1.01, "rev-vdW-DF2": 1.3, "optB88-vdW": 1.04, "HSE06-D3(BJ)": 1.24}, {"member": "Ru(tmm)(CO)₃ [tricarbonyl(trimethylenemethane)ruthenium]", "note": "Ru(tmm)(CO)₃ → Ru(tmm)(CO)₂* + CO. Its top is a constrained structure, and no saddle.", "r²SCAN+rVV10": 1.52, "rev-vdW-DF2": 1.8, "optB88-vdW": 1.35, "HSE06-D3(BJ)": 1.83}]}, {"quantity": "the whole precursor's adsorption energy on the layer with one molecule missing, in eV", "methods_and_checks": ["Plane-wave PAW DFT on slabs in the DFT code. Learned potentials proposed the structures, r²SCAN+rVV10 converged them, and any other method is a single point on those. Energies have no zero-point terms. Each member has the fastest of its searched reactions, by transition-state theory at 250 °C and 10 Pa, so the sort can change along the series. A product can fall back until its by-product leaves, or until a further step uses it up, which is assumed to take a second. An H atom that splits off an arriving molecule on a metal is assumed not to return. The layer is one packing in a small periodic cell, on an ideal slab, and a missing molecule repeats in every cell. A real layer has a range of gaps, and boundaries and dirt, and can spread aside to make room. A co-reactant can also change it, as by hydrolysing a silane's remaining ligands. So these numbers don't say whether a real film grows. No barrier in a layer has been checked against a measurement. Forty cases on layers were searched again, from another seed and with twice the effort. In r²SCAN+rVV10, 76 bound states moved by 0.06 eV on average (5% of the binding), and three were lower by 0.2 to 0.9 eV. 126 reactions' tops moved by 0.15 eV (13% of their mean distance from the gas's level): 12 were lower by 0.2 to 1.3 eV, and 14 higher by 0.2 to 1.0. So the fastest rate at 250 °C moved over a hundredfold on 17 of 75 faces. Both searches share their potentials and their rules for sites, and can miss the same path. These are calculated steps on ideal slabs, and no forecast of whether or where a film grows, even where the methods agree. A rule that we built on such steps called 22 of 50 published cases of selective deposition rightly (44%), where always saying “no selectivity” gets 25."], "members": [{"member": "HfCl₄ [hafnium tetrachloride]", "r²SCAN+rVV10": -1.03, "rev-vdW-DF2": -0.73, "optB88-vdW": -1.08, "HSE06-D3(BJ)": -0.93}, {"member": "MoCl₅ [molybdenum pentachloride]", "r²SCAN+rVV10": -0.93, "rev-vdW-DF2": -0.7, "optB88-vdW": -1.04, "HSE06-D3(BJ)": -0.98}, {"member": "MoO₂Cl₂ [dichlorodioxomolybdenum]", "r²SCAN+rVV10": -0.64, "rev-vdW-DF2": -0.45, "optB88-vdW": -0.72, "HSE06-D3(BJ)": -0.76}, {"member": "Ru(EtCp)₂ [bis(ethylcyclopentadienyl)ruthenium]", "r²SCAN+rVV10": -0.95, "rev-vdW-DF2": -0.85, "optB88-vdW": -1.25, "HSE06-D3(BJ)": -1.03}, {"member": "Ru(tmm)(CO)₃ [tricarbonyl(trimethylenemethane)ruthenium]", "r²SCAN+rVV10": -0.73, "rev-vdW-DF2": -0.59, "optB88-vdW": -0.9, "HSE06-D3(BJ)": -0.74}]}, {"quantity": "the energy of the fastest reaction's top on the layer with one molecule missing, from the reactants, in eV", "methods_and_checks": ["Plane-wave PAW DFT on slabs in the DFT code. Learned potentials proposed the structures, r²SCAN+rVV10 converged them, and any other method is a single point on those. Energies have no zero-point terms. Each member has the fastest of its searched reactions, by transition-state theory at 250 °C and 10 Pa, so the sort can change along the series. A product can fall back until its by-product leaves, or until a further step uses it up, which is assumed to take a second. An H atom that splits off an arriving molecule on a metal is assumed not to return. The layer is one packing in a small periodic cell, on an ideal slab, and a missing molecule repeats in every cell. A real layer has a range of gaps, and boundaries and dirt, and can spread aside to make room. A co-reactant can also change it, as by hydrolysing a silane's remaining ligands. So these numbers don't say whether a real film grows. No barrier in a layer has been checked against a measurement. Forty cases on layers were searched again, from another seed and with twice the effort. In r²SCAN+rVV10, 76 bound states moved by 0.06 eV on average (5% of the binding), and three were lower by 0.2 to 0.9 eV. 126 reactions' tops moved by 0.15 eV (13% of their mean distance from the gas's level): 12 were lower by 0.2 to 1.3 eV, and 14 higher by 0.2 to 1.0. So the fastest rate at 250 °C moved over a hundredfold on 17 of 75 faces. Both searches share their potentials and their rules for sites, and can miss the same path. These are calculated steps on ideal slabs, and no forecast of whether or where a film grows, even where the methods agree. A rule that we built on such steps called 22 of 50 published cases of selective deposition rightly (44%), where always saying “no selectivity” gets 25."], "members": [{"member": "HfCl₄ [hafnium tetrachloride]", "note": "O–H* + HfCl₄ → O–HfCl₃* + HCl. Somewhere on its path other bonds changed too, or an inhibitor was pushed up.", "r²SCAN+rVV10": -0.39, "rev-vdW-DF2": -0.12, "optB88-vdW": -0.46, "HSE06-D3(BJ)": -0.33}, {"member": "MoCl₅ [molybdenum pentachloride]", "note": "O–H* + MoCl₅ → O–MoCl₄* + HCl. Its top is a constrained structure, and no saddle. Its products apart lie higher still.", "r²SCAN+rVV10": 0.02, "rev-vdW-DF2": 0.22, "optB88-vdW": -0.11, "HSE06-D3(BJ)": 0.02}, {"member": "MoO₂Cl₂ [dichlorodioxomolybdenum]", "note": "O–H* + MoO₂Cl₂ → O–MoO₂Cl* + HCl.", "r²SCAN+rVV10": -0.16, "rev-vdW-DF2": 0.05, "optB88-vdW": -0.21, "HSE06-D3(BJ)": -0.26}, {"member": "Ru(EtCp)₂ [bis(ethylcyclopentadienyl)ruthenium]", "note": "O–H* + Ru(EtCp)₂ → O–Ru(EtCp)* + EtCpH. Its top is a constrained structure, and no saddle.", "rev-vdW-DF2": 1.23, "optB88-vdW": 0.77, "HSE06-D3(BJ)": 1.09}, {"member": "Ru(tmm)(CO)₃ [tricarbonyl(trimethylenemethane)ruthenium]", "note": "O–H* + Ru(tmm)(CO)₃ → O–Ru(CO)₃(tmm·H)*.", "r²SCAN+rVV10": 0.61, "rev-vdW-DF2": 0.77, "optB88-vdW": 0.45, "HSE06-D3(BJ)": 0.53}]}]}